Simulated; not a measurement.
{"series": "Paramagnetic F as an interstitial, at the charge 0, with S = 1/2", "what_changes": "the host or the site, and with them perhaps the atom that holds the spin", "about": "These values are gathered from the members' own records, and the series may have further members that aren't given here. A pair of members is compared in the methods that have both. The methods disagree on it if two put it in opposite orders, each by more than any stated margin, and it's otherwise too close to tell if one is within that margin. Signs are counted likewise. A percentage is null where the mean size is within the margin. Agreement between methods doesn't show that they're right.", "quantities": [{"quantity": "the isotropic hyperfine coupling of ¹⁹F, in MHz", "methods_and_checks": ["These are calculated by DFT in VASP, in HSE06, a dielectric-dependent PBE0, r²SCAN and PBEsol, all at HSE06's static structure, with no spin–orbit coupling. Even in the hybrids, a small isotropic part can be off by tens of per cent or more for that reason, as each record's tests on radicals show. Each cell has one k-point. For the same spin density a coupling goes as 1/S. Against measured couplings, HSE06's median error in size was 7% for nuclei other than transition-metal guests' own, which passed our check, and 39% for those, which missed it: d³ and d⁵ ions were too small, and the d⁷ and d⁸ ions of Co, Ni and Cu too large."], "members": [{"member": "F_i(0) in SiGe, ordered as zinc blende (the real alloy is random)", "note": "never the lowest charge. In PBEsol this coupling differs between the one k-point and a mesh by 31% of the larger.", "HSE06": 457.0, "DD-PBE0": 387.0, "r²SCAN": 427.0, "PBEsol": 305.0}, {"member": "F_i(0) in bixbyite In₂O₃", "HSE06": 153.0, "DD-PBE0": 148.0, "r²SCAN": 160.0, "PBEsol": 70.1}, {"member": "F_i(0) in crystalline InGaZnO₄, with Ga and Zn ordered in rows", "HSE06": 94.0, "DD-PBE0": 94.6, "r²SCAN": 99.9, "PBEsol": 73.5}, {"member": "F_i(0) in wurtzite GaN", "note": "never the lowest charge", "HSE06": 330.0, "DD-PBE0": 314.0, "r²SCAN": 337.0, "PBEsol": 260.0}, {"member": "F_i(0) in α-quartz SiO₂", "HSE06": -0.68, "DD-PBE0": -1.39, "r²SCAN": 3.96, "PBEsol": 0.38}], "agreement": {"margin": 1.0, "all methods": {"on_each_member's_sign": {"agree": 4, "disagree": 1}, "on_each_pair's_order": {"agree": 9, "disagree": 1}}, "DD-PBE0 against HSE06": {"on_each_member's_sign": {"agree": 4, "disagree": 0, "too_close_to_tell": 1}, "on_each_pair's_order": {"agree": 10, "disagree": 0}, "mean_difference": -18.2, "mean_absolute_difference_as_percent_of_the_mean_size": 8.9, "mean_absolute_difference_in_changes_between_members_as_percent_of_their_mean_size": 13.6}, "r²SCAN against HSE06": {"on_each_member's_sign": {"agree": 4, "disagree": 0, "too_close_to_tell": 1}, "on_each_pair's_order": {"agree": 10, "disagree": 0}, "mean_difference": -1.09, "mean_absolute_difference_as_percent_of_the_mean_size": 5.3, "mean_absolute_difference_in_changes_between_members_as_percent_of_their_mean_size": 6.6}, "PBEsol against HSE06": {"on_each_member's_sign": {"agree": 4, "disagree": 0, "too_close_to_tell": 1}, "on_each_pair's_order": {"agree": 9, "disagree": 1}, "mean_difference": -64.9, "mean_absolute_difference_as_percent_of_the_mean_size": 31.6, "mean_absolute_difference_in_changes_between_members_as_percent_of_their_mean_size": 32.0}}}, {"quantity": "the net spin in the space that is nearer to the guest than to any other atom, in electrons", "methods_and_checks": ["These are calculated by DFT in VASP, in HSE06, a dielectric-dependent PBE0, r²SCAN and PBEsol, all at HSE06's static structure, with no spin–orbit coupling. Even in the hybrids, a small isotropic part can be off by tens of per cent or more for that reason, as each record's tests on radicals show. Each cell has one k-point. For the same spin density a coupling goes as 1/S. Against measured couplings, HSE06's median error in size was 7% for nuclei other than transition-metal guests' own, which passed our check, and 39% for those, which missed it: d³ and d⁵ ions were too small, and the d⁷ and d⁸ ions of Co, Ni and Cu too large."], "members": [{"member": "F_i(0) in SiGe, ordered as zinc blende (the real alloy is random)", "note": "never the lowest charge", "HSE06": 0.039, "DD-PBE0": 0.034, "r²SCAN": 0.037, "PBEsol": 0.029}, {"member": "F_i(0) in bixbyite In₂O₃", "HSE06": 0.072, "DD-PBE0": 0.074, "r²SCAN": 0.085, "PBEsol": 0.103}, {"member": "F_i(0) in crystalline InGaZnO₄, with Ga and Zn ordered in rows", "HSE06": 0.027, "DD-PBE0": 0.027, "r²SCAN": 0.032, "PBEsol": 0.036}, {"member": "F_i(0) in wurtzite GaN", "note": "never the lowest charge", "HSE06": 0.074, "DD-PBE0": 0.077, "r²SCAN": 0.077, "PBEsol": 0.09}, {"member": "F_i(0) in α-quartz SiO₂", "HSE06": 0.003, "DD-PBE0": 0.001, "r²SCAN": 0.007, "PBEsol": 0.014}], "agreement": {"margin": 0.02, "all methods": {"on_each_member's_sign": {"agree": 4, "disagree": 0, "too_close_to_tell": 1}, "on_each_pair's_order": {"agree": 7, "disagree": 0, "too_close_to_tell": 3}}, "DD-PBE0 against HSE06": {"on_each_member's_sign": {"agree": 4, "disagree": 0, "too_close_to_tell": 1}, "on_each_pair's_order": {"agree": 8, "disagree": 0, "too_close_to_tell": 2}, "mean_difference": -0.0004, "mean_absolute_difference_as_percent_of_the_mean_size": 5.6, "mean_absolute_difference_in_changes_between_members_as_percent_of_their_mean_size": 10.7}, "r²SCAN against HSE06": {"on_each_member's_sign": {"agree": 4, "disagree": 0, "too_close_to_tell": 1}, "on_each_pair's_order": {"agree": 8, "disagree": 0, "too_close_to_tell": 2}, "mean_difference": 0.0046, "mean_absolute_difference_as_percent_of_the_mean_size": 12.6, "mean_absolute_difference_in_changes_between_members_as_percent_of_their_mean_size": 17.1}, "PBEsol against HSE06": {"on_each_member's_sign": {"agree": 4, "disagree": 0, "too_close_to_tell": 1}, "on_each_pair's_order": {"agree": 7, "disagree": 0, "too_close_to_tell": 3}, "mean_difference": 0.0114, "mean_absolute_difference_as_percent_of_the_mean_size": 35.8, "mean_absolute_difference_in_changes_between_members_as_percent_of_their_mean_size": 47.6}}}]}